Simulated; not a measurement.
{"material": "Pm-3m Sc₃InN(110) on I-42m Cu₂HgGeS₄(110)", "family": "metals on semiconductors and insulators", "design": {"substrate": "Cu2HgGeS4", "film": "Sc3InN", "fit": 1}, "method": "One abrupt interface between two stoichiometric slabs in vacuum, at 0 K, with the film strained to the substrate. Each crystal was relaxed beforehand in r²SCAN+rVV10 in VASP. The learned potential PET-MAD ranked its faces and endings, and with D3 chose the arrangement, and but for a ferromagnet set the film's thinning and inner displacements and each slab's far face, which DFT holds as they are. r²SCAN+rVV10 in our DFT code (PAW, 480 eV, dipole correction) relaxed up to 6 Å on each side of the interface, and the same atoms of each slab alone, for up to three pairs of endings. The values are those of the pair with the highest work of separation less what its two cuts cost in the potential. Band edges are those of the unstrained bulk crystals in HSE06, plus any spin–orbit shift from r²SCAN in VASP, lined up by the atoms' potentials in each slab's middle, and followed to the interface along any field there.", "check_against_measurements": {"summary": "The barriers were compared with published measurements on 249 pairs, whatever face was measured and with a pair's two barriers related by its measured gap, and were 0.45 eV off for electrons and 0.53 for holes (root mean square), with the largest misses on wide gaps. Their differences between two substrates under one metal beat predicting none, though for electrons only narrowly without the gaps of over 5 eV, but those between two metals on one substrate didn't: they were 0.44 eV off against 0.38, though 70% of those measured at 0.2 eV or more had the right sign. The works were compared with those of 62 pairs, mostly from liquid drops on ceramics or glass and then raised by 28% (the median by which the solid metals' calculated surface energies exceed their liquids' measured surface tensions), and were 0.76 J/m² too high on average, most of all on nitrides, SiC and diamond, and their differences were worse than predicting none (1.04 against 0.54 J/m²). The dipole is unchecked. Where two metals' barriers were calculated to differ by 0.65 eV or more, the measured difference was typically a third of that, so a ranking of metals is the calculation's, and may not hold in real contacts. The 25 electron barriers that were calculated at 0.6 eV or less, with 1.5 eV or more for holes, were 0.5 eV too low on average. About a fifth of the library was added after this comparison: most of its magnets, ordered alloys and semimetals, every crystal of over 24 atoms, and those with Pr, Nd or a noble gas. Eleven electron barriers with those metals, seven of them Cr's, were then 0.77 eV off, or 0.43 without Cr on BN, which was 2.2 eV too low. Three more were stopped unfinished.", "properties": {"electron barrier": {"bar": "missed, with an error in a change of substrate of 0.63 eV, against a bar of 0.40 and 1.31 for predicting no change", "least_change_taken_as_resolved": "0.65 eV"}, "hole barrier": {"bar": "missed, with an error in a change of substrate of 0.80 eV, against a bar of 0.40 and 1.71 for predicting no change", "least_change_taken_as_resolved": "0.8 eV"}}, "failed": {"a barrier's change between two metals on one substrate": "an error of 0.44 eV, against a bar of 0.40 and 0.38 for predicting no change", "work of separation": "an error in a change of 1.04 J/m², against a bar of 0.45 and 0.54 for predicting no change"}}, "warnings": ["Spin–orbit coupling may close or invert Cu₂HgGeS₄'s gap, which these edges don't allow for, so they may be out by a few tenths of an eV.", "Nothing tests whether the two crystals would react, or whether this interface could be grown. Other faces, endings or oxygen contents can give very different values."], "caution": "Some of these results are doubtful; see the notes after them.", "substrate": {"formula": "Cu2HgGeS4", "space_group": "I-42m", "lattice_lengths_A": [5.491, 5.491, 10.44], "face": "(110)", "cells_in_the_ending": 1, "outer_planes_before_relaxing": "CuS, HgGeS₂ at 1.9 Å", "hse06_gap_eV": 1.08, "spin_orbit_coupling_included": true, "bare_ionisation_energy_eV": 6.08, "bare_electron_affinity_eV": 5.0}, "film": {"formula": "Sc3InN", "space_group": "Pm-3m", "lattice_lengths_A": [4.453, 4.453, 4.453], "face": "(110)", "cells_in_the_ending": 1, "outer_planes_before_relaxing": "Sc, ScInN at 1.6 Å", "bare_work_function_eV": 2.95}, "fit": "3 cells of Sc₃InN(110) on 2 of Cu₂HgGeS₄(110), with [1-11] along [1-10], in 81.1 Å² and 156 atoms; the film is strained by +0.7% and −4.3% in the plane and +1.3% along its normal", "values": {"electron_barrier_eV": 0.58, "hole_barrier_eV": 0.51, "work_of_separation_J_per_m2": 3.02, "shortest_distance_across_A": 2.4, "interface_dipole_eV": -2.62}, "standard_errors": {"electron_barrier_eV": 0.2, "hole_barrier_eV": 0.2}, "definitions": {"electron_barrier_eV": "The substrate's conduction edge less the Fermi level.", "hole_barrier_eV": "The Fermi level less the substrate's valence edge.", "work_of_separation_J_per_m2": "The energy to part the interface into two relaxed slabs, with the film still strained.", "shortest_distance_across_A": "The shortest distance between an atom of the substrate and one of the film.", "interface_dipole_eV": "How far joining raises the film's levels against the substrate's, from where a common vacuum level puts them.", "standard_errors": "Rough allowances for tied endings, a field in a slab or charge in r²SCAN's bands. They aren't statistical, and leave out the method's own error."}, "search": ["the learned potential PET-MAD, with D3's dispersion, relaxed 32 placings, and has a work of separation of 2.95 J/m² for this one", "Cu₂HgGeS₄ ends, before relaxing and in one cell of its face, in CuS, HgGeS₂ at 1.9 Å", "Sc₃InN ends, before relaxing and in one cell of its face, in Sc, ScInN at 1.6 Å"], "other_endings": [], "bonding": "shortest distance across 2.40 Å (Sc–S, the film's atom first); contacts within 1.17 times their covalent radii and 0.7 Å of both atoms' shortest: Sc–S 13.6 per nm² at 2.40–2.93 Å, In–Cu 2.5 per nm² at 2.59–2.63 Å, Sc–Hg 2.5 per nm² at 2.87–2.91 Å, Sc–Cu 3.7 per nm² at 2.97–3.04 Å, In–Hg 1.2 per nm² at 3.18 Å", "structure": {"cell_A": [[4.635, 6.231, 0.0], [-8.377, 6.231, 0.0], [0.0, 0.0, 50.4]], "symbols": "Cu S Hg Ge S S S Cu Cu S Hg Ge S S S Cu Cu S Hg Ge S S S Cu Cu S Hg Ge S S S Cu Cu S Hg Ge S S S Cu Cu S Hg Ge S S S Cu Cu S Hg Ge S S S Cu Cu S Hg Ge S S S Cu Cu S Hg Ge S S S Cu Cu S Hg Ge S S S Cu Cu S Hg Ge S S S Cu Cu S Hg Ge S S S Cu Sc Sc In N Sc Sc Sc In N Sc Sc Sc In N Sc Sc Sc In N Sc Sc Sc In N Sc Sc Sc In N Sc Sc Sc In N Sc Sc Sc In N Sc Sc Sc In N Sc Sc Sc In N Sc Sc Sc In N Sc Sc Sc In N Sc", "substrate_atoms": 96, "positions_from_the_learned_potential_A": [[-4.66, 6.71, 7.82], [-2.72, 6.94, 7.03], [-5.64, 9.33, 9.43], [4.58, 6.24, 8.91], [-6.25, 6.87, 9.21], [-3.46, 10.24, 8.91], [-2.96, 7.06, 10.78], [-1.0, 3.14, 10.94], [1.45, 6.19, 11.06], [1.16, 3.95, 11.21], [-8.38, 6.23, 12.95], [-6.06, 9.35, 12.95], [-3.88, 9.9, 12.95], [-5.97, 7.1, 12.95], [1.18, 3.96, 14.69], [-5.12, 6.23, 14.89], [-0.94, 3.12, 14.89], [-3.01, 7.08, 15.08], [-6.06, 9.35, 16.83], [-8.38, 6.23, 16.83], [-6.2, 6.79, 16.83], [-3.65, 10.22, 16.83], [-3.01, 7.08, 18.58], [-0.94, 3.12, 18.77], [-5.12, 6.23, 18.77], [1.18, 3.96, 18.97], [0.0, 0.0, 20.71], [-6.06, 9.35, 20.71], [-3.88, 9.9, 20.71], [-5.97, 7.1, 20.71], [1.18, 3.96, 22.46], [-5.12, 6.23, 22.65], [-0.94, 3.12, 22.65], [-3.01, 7.08, 22.85], [-6.06, 9.35, 24.6], [0.0, 0.0, 24.6], [-6.2, 6.79, 24.6], [-3.65, 10.22, 24.6], [-2.84, 6.91, 26.45], [-1.07, 3.18, 26.65], [1.56, 6.36, 26.43], [1.05, 4.14, 26.66], [4.18, 6.43, 29.12], [-6.01, 9.26, 28.05], [-3.94, 10.04, 28.16], [-6.04, 7.08, 28.2], [1.24, 3.35, 30.04], [-3.18, 9.97, 30.27], [1.84, 6.71, 7.82], [-0.85, 0.71, 7.03], [-3.77, 3.1, 9.43], [-1.93, 6.24, 8.91], [0.25, 6.87, 9.21], [-1.59, 4.01, 8.91], [-1.09, 0.83, 10.78], [-2.87, 9.37, 10.94], [-5.05, 6.19, 11.06], [-0.72, 10.18, 11.21], [-1.87, 6.23, 12.95], [0.45, 9.35, 12.95], [-2.01, 3.67, 12.95], [0.54, 7.1, 12.95], [-0.69, 10.19, 14.69], [1.38, 6.23, 14.89], [-2.81, 9.35, 14.89], [3.5, 7.08, 15.08], [-4.19, 3.12, 16.83], [-1.87, 6.23, 16.83], [0.31, 6.79, 16.83], [-1.78, 3.98, 16.83], [3.5, 7.08, 18.58], [-2.81, 9.35, 18.77], [1.38, 6.23, 18.77], [-5.32, 3.96, 18.97], [-1.87, 6.23, 20.71], [-4.19, 3.12, 20.71], [-2.01, 3.67, 20.71], [0.54, 7.1, 20.71], [-5.32, 3.96, 22.46], [1.38, 6.23, 22.65], [-2.81, 9.35, 22.65], [-1.14, 0.84, 22.85], [0.45, 9.35, 24.6], [-1.87, 6.23, 24.6], [0.31, 6.79, 24.6], [-1.78, 3.98, 24.6], [-0.97, 0.87, 26.41], [-2.67, 9.17, 26.42], [-4.94, 6.05, 26.46], [-0.59, 10.01, 26.81], [-2.63, 7.23, 29.85], [0.87, 8.37, 27.69], [-2.24, 3.59, 28.73], [0.28, 7.2, 29.99], [-5.7, 4.73, 30.07], [-0.96, 2.46, 30.24], [-7.83, 6.58, 43.37], [-4.35, 10.14, 42.24], [-5.98, 4.92, 41.95], [3.65, 6.06, 42.06], [-5.12, 7.53, 40.61], [-8.06, 6.52, 40.39], [-5.88, 4.98, 38.88], [-4.23, 10.17, 38.9], [-6.52, 7.05, 38.88], [-7.98, 6.54, 37.31], [-5.04, 7.58, 37.31], [-4.2, 10.16, 35.69], [-5.91, 4.98, 35.74], [3.57, 6.02, 35.74], [-5.09, 7.54, 34.08], [-8.03, 6.5, 34.01], [-6.07, 4.83, 32.45], [-4.3, 10.09, 32.62], [-6.51, 7.05, 32.57], [-5.42, 7.3, 30.69], [-0.7, 4.5, 43.37], [-1.86, 1.83, 42.24], [1.15, 2.84, 41.95], [-2.23, 3.98, 42.06], [2.01, 5.46, 40.61], [-0.93, 4.44, 40.39], [1.25, 2.9, 38.88], [-1.74, 1.86, 38.9], [0.61, 4.97, 38.88], [-0.85, 4.47, 37.31], [2.09, 5.51, 37.31], [-1.68, 1.88, 35.72], [1.23, 2.9, 35.73], [-2.32, 3.95, 35.75], [2.06, 5.52, 34.15], [-0.9, 4.48, 34.03], [1.1, 2.9, 32.47], [-1.76, 1.87, 32.67], [0.68, 5.06, 32.67], [2.11, 5.6, 31.01], [-1.95, 8.66, 43.37], [-3.1, 5.99, 42.24], [-0.1, 6.99, 41.95], [-3.48, 8.13, 42.06], [-3.87, 3.38, 40.61], [-2.18, 8.6, 40.39], [0.0, 7.05, 38.88], [-2.98, 6.02, 38.9], [-0.64, 9.13, 38.88], [-2.1, 8.62, 37.31], [-3.79, 3.43, 37.31], [-2.95, 6.02, 35.74], [-0.02, 7.06, 35.76], [-3.59, 8.08, 35.74], [-3.83, 3.42, 34.15], [-2.15, 8.56, 34.08], [-0.19, 7.03, 32.42], [-3.08, 5.94, 32.65], [-0.58, 9.1, 32.72], [-3.74, 3.33, 30.85]], "relaxed_positions_A": [[-4.66, 6.71, 7.82], [-2.72, 6.94, 7.03], [-5.64, 9.33, 9.43], [4.58, 6.24, 8.91], [-6.25, 6.87, 9.21], [-3.46, 10.24, 8.91], [-2.96, 7.06, 10.78], [-1.0, 3.14, 10.94], [1.45, 6.19, 11.06], [1.16, 3.95, 11.21], [-8.38, 6.23, 12.95], [-6.06, 9.35, 12.95], [-3.88, 9.9, 12.95], [-5.97, 7.1, 12.95], [1.18, 3.96, 14.69], [-5.12, 6.23, 14.89], [-0.94, 3.12, 14.89], [-3.01, 7.08, 15.08], [-6.06, 9.35, 16.83], [-8.38, 6.23, 16.83], [-6.2, 6.79, 16.83], [-3.65, 10.22, 16.83], [-3.01, 7.08, 18.58], [-0.94, 3.12, 18.77], [-5.12, 6.23, 18.77], [1.18, 3.96, 18.97], [0.0, 0.0, 20.71], [-6.06, 9.35, 20.71], [-3.88, 9.9, 20.71], [-5.97, 7.1, 20.71], [1.18, 3.96, 22.46], [-5.12, 6.23, 22.65], [-0.94, 3.12, 22.65], [-3.01, 7.08, 22.85], [-6.06, 9.35, 24.6], [0.0, 0.0, 24.6], [-6.2, 6.79, 24.6], [-3.65, 10.22, 24.6], [-2.84, 6.91, 26.46], [-1.08, 3.18, 26.67], [1.55, 6.35, 26.44], [1.04, 4.14, 26.69], [4.14, 6.44, 29.15], [-6.0, 9.25, 28.04], [-3.93, 9.98, 28.17], [-6.08, 7.07, 28.2], [1.24, 3.32, 30.07], [-3.22, 10.2, 30.28], [1.84, 6.71, 7.82], [-0.85, 0.71, 7.03], [-3.77, 3.1, 9.43], [-1.93, 6.24, 8.91], [0.25, 6.87, 9.21], [-1.59, 4.01, 8.91], [-1.09, 0.83, 10.78], [-2.87, 9.37, 10.94], [-5.05, 6.19, 11.06], [-0.72, 10.18, 11.21], [-1.87, 6.23, 12.95], [0.45, 9.35, 12.95], [-2.01, 3.67, 12.95], [0.54, 7.1, 12.95], [-0.69, 10.19, 14.69], [1.38, 6.23, 14.89], [-2.81, 9.35, 14.89], [3.5, 7.08, 15.08], [-4.19, 3.12, 16.83], [-1.87, 6.23, 16.83], [0.31, 6.79, 16.83], [-1.78, 3.98, 16.83], [3.5, 7.08, 18.58], [-2.81, 9.35, 18.77], [1.38, 6.23, 18.77], [-5.32, 3.96, 18.97], [-1.87, 6.23, 20.71], [-4.19, 3.12, 20.71], [-2.01, 3.67, 20.71], [0.54, 7.1, 20.71], [-5.32, 3.96, 22.46], [1.38, 6.23, 22.65], [-2.81, 9.35, 22.65], [-1.14, 0.84, 22.85], [0.45, 9.35, 24.6], [-1.87, 6.23, 24.6], [0.31, 6.79, 24.6], [-1.78, 3.98, 24.6], [-0.97, 0.86, 26.42], [-2.65, 9.17, 26.44], [-4.95, 6.07, 26.46], [-0.57, 10.03, 26.82], [-2.67, 7.08, 29.74], [0.9, 8.4, 27.65], [-2.25, 3.62, 28.77], [0.29, 7.17, 30.03], [-5.69, 4.76, 30.09], [-0.95, 2.53, 30.28], [-7.84, 6.57, 43.39], [-4.37, 10.13, 42.26], [-6.0, 4.91, 41.97], [3.64, 6.05, 42.08], [-5.13, 7.52, 40.63], [-8.07, 6.51, 40.41], [-5.89, 4.97, 38.9], [-4.25, 10.16, 38.92], [-6.53, 7.04, 38.91], [-7.99, 6.53, 37.33], [-5.05, 7.57, 37.33], [-4.2, 10.16, 35.7], [-5.92, 4.97, 35.77], [3.55, 6.01, 35.76], [-5.1, 7.53, 34.11], [-8.03, 6.51, 34.04], [-6.04, 4.86, 32.47], [-4.29, 10.09, 32.64], [-6.51, 7.06, 32.6], [-5.36, 7.32, 30.69], [-0.71, 4.5, 43.39], [-1.87, 1.82, 42.26], [1.13, 2.83, 41.97], [-2.25, 3.97, 42.08], [2.0, 5.45, 40.63], [-0.94, 4.44, 40.41], [1.24, 2.89, 38.9], [-1.75, 1.85, 38.92], [0.6, 4.96, 38.91], [-0.87, 4.46, 37.33], [2.07, 5.5, 37.33], [-1.69, 1.87, 35.73], [1.22, 2.9, 35.75], [-2.34, 3.94, 35.78], [2.04, 5.51, 34.18], [-0.91, 4.46, 34.06], [1.11, 2.89, 32.48], [-1.76, 1.85, 32.69], [0.68, 5.05, 32.68], [2.08, 5.58, 31.02], [-1.96, 8.65, 43.39], [-3.12, 5.98, 42.26], [-0.12, 6.98, 41.97], [-3.49, 8.12, 42.08], [-3.88, 3.37, 40.63], [-2.19, 8.59, 40.41], [-0.01, 7.05, 38.9], [-3.0, 6.01, 38.92], [-0.65, 9.12, 38.91], [-2.11, 8.61, 37.33], [-3.81, 3.42, 37.33], [-2.98, 6.01, 35.75], [-0.03, 7.05, 35.78], [-3.61, 8.07, 35.76], [-3.84, 3.41, 34.18], [-2.16, 8.56, 34.09], [-0.19, 7.02, 32.45], [-3.08, 5.95, 32.68], [-0.58, 9.1, 32.72], [-3.76, 3.32, 30.88]], "largest_force_eV_per_A": 0.016}, "notes_on_the_results": {"known_limit": "An outer plane is only partly filled on Cu₂HgGeS₄(110) (which keeps CuS of a plane of Cu₂S₂). Such a face's bare levels may be far from a real surface's, and so may the line-up where the crystals hardly bond. The crystals have begun to react or mix, which the values include, where atoms have lost at least half of their shortest bonds to their own crystal and are bonded to the other: 1 S of Cu₂HgGeS₄ (from Hg to Sc) and 1 S of Cu₂HgGeS₄ (from Ge to Sc). Against measurements of liquid metals on crystals with a gap, this method's works of separation did worse than predicting no change. They are those of ideal, clean faces, and can be many times the measured ones, above all on diamond, SiC and nitrides. Our DFT code often warns that a k-mesh, which is shifted off Γ, lacks the crystal's symmetry. For 107 bulk crystals with that warning, the HSE06 gaps were within 0.1 eV of VASP's. Its effect on the slabs is untested.", "warnings": ["The Fermi level has reached r²SCAN's own valence band, whose carriers hold it back, so the barriers are less sure. The edges are read just behind the relaxed atoms.", "The interface has rearranged, moving an atom of Hg in Cu₂HgGeS₄ by 1.7 Å. The work includes that, and another search could end elsewhere."]}, "run_times": ["structure search with the learned potential PET-MAD and D3 (156 atoms): 388 s on 16 vCPUs (AMD EPYC).", "r²SCAN+rVV10 potentials and edges of a bulk crystal in our DFT code (8 atoms): 6 s on 16 vCPUs (AMD EPYC).", "HSE06 band edges of a bulk crystal in our DFT code (8 atoms): 14 s on 16 vCPUs (AMD EPYC).", "r²SCAN+rVV10 relaxation of a slab in our DFT code, 3 runs (60 to 156 atoms): 117 to 836 s each on 16 vCPUs (AMD EPYC, Intel Xeon).", "r²SCAN+rVV10 single point of a slab in our DFT code (156 atoms): 346 s on 60 vCPUs (AMD EPYC).", "r²SCAN+rVV10 single point of a slab in our DFT code, 2 runs (60 to 96 atoms): 73 to 177 s each on 16 vCPUs (AMD EPYC)."]}